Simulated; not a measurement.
{"material": "Pm-3m FeCo(110) on P4₂/mnm GeO₂(110)", "family": "metals on semiconductors and insulators", "design": {"substrate": "GeO2", "film": "FeCo", "fit": 1}, "method": "One abrupt interface between two stoichiometric slabs in vacuum, at 0 K, with the film strained to the substrate. Indices are on the axes of each space group's standard setting. Each crystal was relaxed beforehand in r²SCAN+rVV10 in VASP. The learned potential PET-MAD ranked its faces and endings, and with D3 chose the arrangement, and but for magnetic metals and some other magnets set the film's thinning and inner displacements and each slab's far face, which DFT holds as they are. r²SCAN+rVV10 in our DFT code (PAW, 480 eV, dipole correction) relaxed up to 6 Å on each side of the interface, and the same atoms of each slab alone, for up to three pairs of endings. The values are those of the pair with the highest work of separation less the cost of its two cuts, which is the potential's less what the bare slabs gain in DFT. Band edges are those of the unstrained bulk crystals in HSE06, plus any spin–orbit shift from r²SCAN in VASP, lined up by the atoms' potentials in each slab's middle, and followed to the interface along any field there.", "check_against_measurements": {"summary": "The barriers were compared with published measurements on 249 pairs, whatever face was measured and with a pair's two barriers related by its measured gap, and were 0.45 eV off for electrons and 0.53 for holes (root mean square), with the largest misses on wide gaps. Their differences between two substrates under one metal beat predicting none, though for electrons only narrowly without the gaps of over 5 eV, but those between two metals on one substrate didn't: they were 0.44 eV off against 0.38, though 70% of those measured at 0.2 eV or more had the right sign. The works were compared with those of 62 pairs, mostly from liquid drops on ceramics or glass and then raised by 28% (the median by which the solid metals' calculated surface energies exceed their liquids' measured surface tensions), and were 0.76 J/m² too high on average, most of all on nitrides, SiC and diamond, and their differences were worse than predicting none (1.04 against 0.54 J/m²). The dipole is unchecked. Where two metals' barriers were calculated to differ by 0.65 eV or more, the measured difference was typically a third of that, so a ranking of metals is the calculation's, and may not hold in real contacts. The 25 electron barriers that were calculated at 0.6 eV or less, with 1.5 eV or more for holes, were 0.5 eV too low on average. About a fifth of the library was added after this comparison: most of its magnets, ordered alloys and semimetals, every crystal of over 24 atoms, and those with Pr, Nd or a noble gas. Eleven electron barriers with those metals, seven of them Cr's, were then 0.77 eV off, or 0.43 without Cr on BN, which was 2.2 eV too low. Three more were stopped unfinished.", "properties": {"electron barrier": {"bar": "missed, with an error in a change of substrate of 0.63 eV, against a bar of 0.40 and 1.31 for predicting no change", "least_change_taken_as_resolved": "0.65 eV"}, "hole barrier": {"bar": "missed, with an error in a change of substrate of 0.80 eV, against a bar of 0.40 and 1.71 for predicting no change", "least_change_taken_as_resolved": "0.8 eV"}}, "failed": {"a barrier's change between two metals on one substrate": "an error of 0.44 eV, against a bar of 0.40 and 0.38 for predicting no change", "work of separation": "an error in a change of 1.04 J/m², against a bar of 0.45 and 0.54 for predicting no change"}}, "known_limit": "Against measurements of liquid metals on crystals with a gap, this method's works of separation did worse than predicting no change. They are those of ideal, clean faces, and can be many times the measured ones, above all on diamond, SiC and nitrides.", "warnings": ["Nothing tests how far the two crystals would react in time, or whether this interface could be grown. Other faces, endings or oxygen contents can give very different values."], "substrate": {"formula": "GeO2", "space_group": "P4_2/mnm", "lattice_lengths_A": [4.4, 4.4, 2.875], "face": "(110)", "cells_in_the_ending": 1, "outer_planes_before_relaxing": "O, Ge₂O₂ at 1.2 Å, O at 2.4 Å", "on_the_relaxed_bare_face": "each element's outermost atom lies at a depth of 0.0 Å for O and 1.1 Å for Ge", "hse06_gap_eV": 3.75, "r2scan_rvv10_gap_without_spin_orbit_coupling_eV": 2.51, "spin_orbit_coupling_included": true, "bare_ionisation_energy_eV": 9.32, "bare_electron_affinity_eV": 5.57}, "film": {"formula": "FeCo", "space_group": "Pm-3m", "lattice_lengths_A": [2.828, 2.828, 2.828], "face": "(110)", "cells_in_the_ending": 1, "outer_planes_before_relaxing": "FeCo, FeCo at 2.0 Å", "on_the_relaxed_bare_face": "each element's outermost atom lies at a depth of 0.0 Å for Fe and 0.1 Å for Co", "note": "The lattice lengths are the unstrained crystal's, and the bare levels the strained film's.", "bare_work_function_eV": 4.92}, "fit": "3 cells of FeCo(110) on 2 of GeO₂(110), with [001] along [001], in 35.8 Å² and 108 atoms; the film is strained by +3.7% and +1.7% in the plane and −3.0% along its normal", "values": {"electron_barrier_eV": 0.67, "hole_barrier_eV": 3.08, "work_of_separation_J_per_m2": 1.85, "shortest_distance_across_A": 1.95, "interface_dipole_eV": -1.32}, "standard_errors": {}, "definitions": {"electron_barrier_eV": "The substrate's conduction edge less the Fermi level.", "hole_barrier_eV": "The Fermi level less the substrate's valence edge.", "work_of_separation_J_per_m2": "The energy to part the interface into two relaxed slabs, with the film still strained.", "shortest_distance_across_A": "The shortest distance between an atom of the substrate and one of the film.", "interface_dipole_eV": "How far joining raises the film's levels against the substrate's, from where a common vacuum level puts them."}, "search": ["the learned potential PET-MAD, with D3's dispersion, relaxed 32 placings, and has a work of separation of 1.86 J/m² for this one", "GeO₂ ends, before relaxing and in one cell of its face, in O, Ge₂O₂ at 1.2 Å, O at 2.4 Å", "FeCo ends, before relaxing and in one cell of its face, in FeCo, FeCo at 2.0 Å", "the potential has no spin, and was given Cr in place of Fe and Ni in place of Co", "in the search, ferromagnetic FeCo kept its bulk's structure throughout"], "other_endings": [], "bonding": "shortest distance across 1.95 Å (Co–O, the film's atom first); contacts within 1.17 times their covalent radii and 0.7 Å of both atoms' shortest: Co–O 5.6 per nm² at 1.95–1.98 Å, Fe–O 11.2 per nm² at 2.25–2.30 Å, Co–Ge 2.8 per nm² at 2.51 Å, Fe–Ge 11.2 per nm² at 2.90–2.94 Å", "structure": {"cell_A": [[2.875, 0.0, 0.0], [0.0, 12.444, 0.0], [0.0, 0.0, 43.2]], "symbols": "O Ge Ge O O O O Ge Ge O O O O Ge Ge O O O O Ge Ge O O O O Ge Ge O O O O Ge Ge O O O O Ge Ge O O O O Ge Ge O O O O Ge Ge O O O O Ge Ge O O O O Ge Ge O O O O Ge Ge O O O Fe Co Fe Co Fe Co Fe Co Fe Co Fe Co Fe Co Fe Co Fe Co Fe Co Fe Co Fe Co Fe Co Fe Co Fe Co Fe Co Fe Co Fe Co", "substrate_atoms": 72, "positions_from_the_learned_potential_A": [[2.87, 0.0, 7.03], [2.87, 3.11, 8.42], [1.44, 12.44, 8.11], [1.44, 1.96, 8.13], [1.44, 4.26, 8.12], [0.0, 12.44, 9.47], [2.87, 3.11, 10.21], [2.87, 12.44, 11.34], [1.44, 3.11, 11.45], [1.44, 5.0, 11.4], [1.44, 1.22, 11.4], [0.0, 3.11, 12.61], [0.0, 0.0, 13.3], [0.0, 3.11, 14.51], [1.44, 0.0, 14.51], [1.44, 1.9, 14.51], [1.44, 4.32, 14.51], [0.0, 0.0, 15.72], [0.0, 3.11, 16.41], [0.0, 0.0, 17.62], [1.44, 3.11, 17.62], [1.44, 5.01, 17.62], [1.44, 1.21, 17.62], [0.0, 3.11, 18.83], [0.0, 0.0, 19.52], [2.87, 3.11, 20.66], [1.44, 0.0, 20.76], [1.44, 1.9, 20.74], [1.44, 4.31, 20.74], [0.0, 0.0, 22.02], [2.87, 3.11, 22.58], [0.0, 0.0, 24.02], [1.44, 3.13, 23.68], [1.44, 4.98, 23.8], [1.44, 1.29, 23.9], [0.0, 3.29, 25.08], [2.87, 6.22, 7.03], [2.87, 9.33, 8.42], [1.44, 6.22, 8.11], [1.44, 8.18, 8.13], [1.44, 10.48, 8.12], [0.0, 6.22, 9.47], [2.87, 9.33, 10.21], [2.87, 6.22, 11.34], [1.44, 9.33, 11.45], [1.44, 11.22, 11.4], [1.44, 7.44, 11.4], [0.0, 9.33, 12.61], [0.0, 6.22, 13.3], [0.0, 9.33, 14.51], [1.44, 6.22, 14.51], [1.44, 8.12, 14.51], [1.44, 10.54, 14.51], [0.0, 6.22, 15.72], [0.0, 9.33, 16.41], [0.0, 6.22, 17.62], [1.44, 9.33, 17.62], [1.44, 11.23, 17.62], [1.44, 7.43, 17.62], [0.0, 9.33, 18.83], [0.0, 6.22, 19.52], [2.87, 9.34, 20.66], [1.44, 6.22, 20.75], [1.44, 8.13, 20.74], [1.44, 10.54, 20.74], [0.0, 6.22, 21.98], [2.87, 9.34, 22.58], [0.0, 6.23, 23.95], [1.44, 9.32, 23.68], [1.44, 11.16, 23.89], [1.44, 7.47, 23.79], [0.0, 9.16, 25.08], [1.43, 10.38, 36.17], [2.87, 0.01, 36.17], [1.43, 0.01, 34.23], [2.87, 10.38, 34.23], [1.43, 10.38, 32.29], [2.87, 0.01, 32.29], [1.43, 0.01, 30.35], [2.87, 10.38, 30.35], [1.43, 10.38, 28.41], [2.87, 0.01, 28.41], [1.43, 0.01, 26.47], [2.87, 10.38, 26.47], [1.43, 6.23, 36.17], [2.87, 8.3, 36.17], [1.43, 8.3, 34.23], [2.87, 6.23, 34.23], [1.43, 6.23, 32.29], [2.87, 8.3, 32.29], [1.43, 8.3, 30.35], [2.87, 6.23, 30.35], [1.43, 6.23, 28.41], [2.87, 8.3, 28.41], [1.43, 8.3, 26.47], [2.87, 6.23, 26.47], [1.43, 2.08, 36.17], [2.87, 4.15, 36.17], [1.43, 4.15, 34.23], [2.87, 2.08, 34.23], [1.43, 2.08, 32.29], [2.87, 4.15, 32.29], [1.43, 4.15, 30.35], [2.87, 2.08, 30.35], [1.43, 2.08, 28.41], [2.87, 4.15, 28.41], [1.43, 4.15, 26.47], [2.87, 2.08, 26.47]], "relaxed_positions_A": [[2.87, 0.0, 7.03], [2.87, 3.11, 8.42], [1.44, 12.44, 8.11], [1.44, 1.96, 8.13], [1.44, 4.26, 8.12], [0.0, 12.44, 9.47], [2.87, 3.11, 10.21], [2.87, 12.44, 11.34], [1.44, 3.11, 11.45], [1.44, 5.0, 11.4], [1.44, 1.22, 11.4], [0.0, 3.11, 12.61], [0.0, 0.0, 13.3], [0.0, 3.11, 14.51], [1.44, 0.0, 14.51], [1.44, 1.9, 14.51], [1.44, 4.32, 14.51], [0.0, 0.0, 15.72], [0.0, 3.11, 16.41], [0.0, 0.0, 17.62], [1.44, 3.11, 17.62], [1.44, 5.01, 17.62], [1.44, 1.21, 17.62], [0.0, 3.11, 18.83], [0.0, 0.0, 19.52], [2.88, 3.11, 20.69], [1.44, -0.0, 20.74], [1.44, 1.89, 20.71], [1.44, 4.3, 20.75], [0.0, 0.01, 21.97], [2.88, 3.06, 22.59], [-0.0, -0.04, 23.9], [1.44, 3.1, 23.74], [1.44, 4.96, 23.86], [1.44, 1.21, 23.9], [0.0, 3.14, 25.05], [2.87, 6.22, 7.03], [2.87, 9.33, 8.42], [1.44, 6.22, 8.11], [1.44, 8.18, 8.13], [1.44, 10.48, 8.12], [0.0, 6.22, 9.47], [2.87, 9.33, 10.21], [2.87, 6.22, 11.34], [1.44, 9.33, 11.45], [1.44, 11.22, 11.4], [1.44, 7.44, 11.4], [0.0, 9.33, 12.61], [0.0, 6.22, 13.3], [0.0, 9.33, 14.51], [1.44, 6.22, 14.51], [1.44, 8.12, 14.51], [1.44, 10.54, 14.51], [0.0, 6.22, 15.72], [0.0, 9.33, 16.41], [0.0, 6.22, 17.62], [1.44, 9.33, 17.62], [1.44, 11.23, 17.62], [1.44, 7.43, 17.62], [0.0, 9.33, 18.83], [0.0, 6.22, 19.52], [2.87, 9.33, 20.68], [1.44, 6.22, 20.79], [1.44, 8.13, 20.71], [1.44, 10.54, 20.72], [-0.0, 6.2, 21.99], [2.88, 9.33, 22.57], [0.0, 6.22, 24.11], [1.44, 9.32, 23.71], [1.44, 11.18, 23.77], [1.44, 7.48, 23.87], [0.0, 9.33, 25.04], [1.44, 10.44, 36.31], [2.87, 0.08, 36.31], [1.44, 0.08, 34.37], [2.87, 10.44, 34.37], [1.44, 10.44, 32.43], [2.87, 0.08, 32.43], [1.44, 0.07, 30.45], [2.87, 10.44, 30.46], [1.44, 10.45, 28.46], [2.87, 0.08, 28.5], [1.44, 0.12, 26.46], [2.87, 10.54, 26.6], [1.44, 6.3, 36.31], [2.87, 8.37, 36.31], [1.44, 8.37, 34.37], [2.87, 6.3, 34.37], [1.44, 6.3, 32.43], [2.87, 8.37, 32.43], [1.44, 8.38, 30.44], [2.87, 6.3, 30.47], [1.44, 6.3, 28.5], [2.87, 8.36, 28.45], [1.43, 8.28, 26.42], [2.87, 6.29, 26.62], [1.44, 2.15, 36.31], [2.87, 4.22, 36.31], [1.44, 4.22, 34.37], [2.87, 2.15, 34.37], [1.44, 2.15, 32.43], [2.87, 4.22, 32.43], [1.44, 4.23, 30.45], [2.87, 2.15, 30.48], [1.44, 2.16, 28.51], [2.87, 4.24, 28.46], [1.43, 4.31, 26.42], [2.87, 2.08, 26.7]], "largest_force_eV_per_A": 0.237}, "run_times": ["structure search with the learned potential PET-MAD and D3 (108 atoms): 287 s on 16 vCPUs (AMD EPYC).", "r²SCAN+rVV10 potentials and edges of a bulk crystal in our DFT code (6 atoms): 4 s on 16 vCPUs (AMD EPYC).", "HSE06 band edges of a bulk crystal in our DFT code (6 atoms): 5 s on 16 vCPUs (AMD EPYC).", "r²SCAN+rVV10 relaxation of a slab in our DFT code, 4 runs (36 to 108 atoms): 139 to 2,359 s each on 16 vCPUs (AMD EPYC, Intel Xeon).", "r²SCAN+rVV10 single point of a slab in our DFT code (108 atoms): 507 s on 60 vCPUs (AMD EPYC).", "r²SCAN+rVV10 single point of a slab in our DFT code, 2 runs (36 to 72 atoms): 108 to 112 s each on 16 vCPUs (AMD EPYC)."]}